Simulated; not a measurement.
{"series": "Diffusion of Ar along the Σ5 (310)[001] symmetric tilt boundary of metals", "what_changes": "the host", "about": "These values are gathered from the members' own records, and the series may have further members that aren't given here. A pair of members is compared in the methods that have both. The methods disagree on it if two put it in opposite orders, each by more than any stated margin, and it's otherwise too close to tell if one is within that margin. Signs are counted likewise. A percentage is null where the mean size is within the margin. Agreement between methods doesn't show that they're right.", "quantities": [{"quantity": "activation energy in the easiest direction, in eV", "methods_and_checks": ["r²SCAN forms and saddles in the DFT code, from a learned potential's search, with the other methods as single points on those structures, scaled to their own lattices. They're at 0 K, with one defect in a small periodic cell. Each activation energy counts from the lowest state in its own cell, so a boundary that binds the mover can have a higher one than the crystal and still carry more. H, B, C, N and O were made to travel only as interstitials. This sort missed its lab check, of activation energies in metals. Differences between guests in one metal were off by 0.41 eV, or 148% of their measured size. Differences between metals' self-diffusion were off by 0.50 eV, or 54% of their measured size. Most guests' measurements are of the triple product, which includes segregation, and were compared with the route's top over the guest in the perfect crystal. The median of three of our higher-energy boundaries stood for a polycrystal. Each was taken in its easiest direction, though a real polycrystal needs the harder ones too."], "members": [{"member": "Cu (fcc)", "note": "For Ar as an interstitial, or on a site beside an interstitial Cu atom, at the boundary: its highest hop along [001] moves 4 atoms at once, by 7.8 Å in all, in a cell only 9.1 Å wide, so its barrier may depend on that width.", "r²SCAN": 1.81, "PBEsol": 1.76, "RPBE": 1.73}, {"member": "Mo (bcc)", "r²SCAN": 2.18, "PBEsol": 2.03, "RPBE": 2.17}, {"member": "Rh (fcc)", "r²SCAN": 2.06, "PBEsol": 2.2, "RPBE": 2.02}, {"member": "Ta (bcc)", "r²SCAN": 1.38, "PBEsol": 1.29, "RPBE": 1.49}, {"member": "Ir (fcc)", "note": "For Ar as an interstitial, or on a site beside an interstitial Ir atom, at the boundary: in this narrow cell it can travel through its periodic image, by a closed row of displaced atoms or by leaving a part of itself behind, which is no lone defect's route. Such forms, and the hops whose proposed paths do so, were set aside. ", "r²SCAN": 2.78, "PBEsol": 3.03, "RPBE": 2.54}], "agreement": {"margin": 0.05, "all methods": {"on_each_member's_sign": {"agree": 5, "disagree": 0}, "on_each_pair's_order": {"agree": 9, "disagree": 1}}, "PBEsol against r²SCAN": {"on_each_member's_sign": {"agree": 5, "disagree": 0}, "on_each_pair's_order": {"agree": 9, "disagree": 1}, "mean_difference": 0.02, "mean_absolute_difference_as_percent_of_the_mean_size": 6.7, "mean_absolute_difference_in_changes_between_members_as_percent_of_their_mean_size": 32.5}, "RPBE against r²SCAN": {"on_each_member's_sign": {"agree": 5, "disagree": 0}, "on_each_pair's_order": {"agree": 10, "disagree": 0}, "mean_difference": -0.052, "mean_absolute_difference_as_percent_of_the_mean_size": 4.7, "mean_absolute_difference_in_changes_between_members_as_percent_of_their_mean_size": 24.3}}}, {"quantity": "segregation energy of the lowest state, in eV (negative where it's bound)", "methods_and_checks": ["r²SCAN forms and saddles in the DFT code, from a learned potential's search, with the other methods as single points on those structures, scaled to their own lattices. They're at 0 K, with one defect in a small periodic cell. Each activation energy counts from the lowest state in its own cell, so a boundary that binds the mover can have a higher one than the crystal and still carry more. H, B, C, N and O were made to travel only as interstitials. This sort missed its lab check, of activation energies in metals. Differences between guests in one metal were off by 0.41 eV, or 148% of their measured size. Differences between metals' self-diffusion were off by 0.50 eV, or 54% of their measured size. Most guests' measurements are of the triple product, which includes segregation, and were compared with the route's top over the guest in the perfect crystal. The median of three of our higher-energy boundaries stood for a polycrystal. Each was taken in its easiest direction, though a real polycrystal needs the harder ones too."], "members": [{"member": "Cu (fcc)", "note": "For Ar as an interstitial, or on a site beside an interstitial Cu atom, at the boundary: its highest hop along [001] moves 4 atoms at once, by 7.8 Å in all, in a cell only 9.1 Å wide, so its barrier may depend on that width.", "r²SCAN": -2.43, "PBEsol": -2.2, "RPBE": -2.25}, {"member": "Mo (bcc)", "r²SCAN": -1.83, "PBEsol": -1.5, "RPBE": -1.6}, {"member": "Rh (fcc)", "r²SCAN": -2.09, "PBEsol": -2.0, "RPBE": -2.08}, {"member": "Ta (bcc)", "r²SCAN": -1.65, "PBEsol": -1.59, "RPBE": -1.6}, {"member": "Ir (fcc)", "note": "For Ar as an interstitial, or on a site beside an interstitial Ir atom, at the boundary: in this narrow cell it can travel through its periodic image, by a closed row of displaced atoms or by leaving a part of itself behind, which is no lone defect's route. Such forms, and the hops whose proposed paths do so, were set aside. ", "r²SCAN": -2.88, "PBEsol": -2.81, "RPBE": -2.72}], "agreement": {"margin": 0.05, "all methods": {"on_each_member's_sign": {"agree": 5, "disagree": 0}, "on_each_pair's_order": {"agree": 9, "disagree": 1}}, "PBEsol against r²SCAN": {"on_each_member's_sign": {"agree": 5, "disagree": 0}, "on_each_pair's_order": {"agree": 9, "disagree": 1}, "mean_difference": 0.156, "mean_absolute_difference_as_percent_of_the_mean_size": 7.2, "mean_absolute_difference_in_changes_between_members_as_percent_of_their_mean_size": 22.9}, "RPBE against r²SCAN": {"on_each_member's_sign": {"agree": 5, "disagree": 0}, "on_each_pair's_order": {"agree": 9, "disagree": 0, "too_close_to_tell": 1}, "mean_difference": 0.126, "mean_absolute_difference_as_percent_of_the_mean_size": 5.8, "mean_absolute_difference_in_changes_between_members_as_percent_of_their_mean_size": 18.6}}}, {"quantity": "activation energy in the easiest direction less the perfect crystal's, in eV", "methods_and_checks": ["r²SCAN forms and saddles in the DFT code, from a learned potential's search, with the other methods as single points on those structures, scaled to their own lattices. They're at 0 K, with one defect in a small periodic cell. Each activation energy counts from the lowest state in its own cell, so a boundary that binds the mover can have a higher one than the crystal and still carry more. H, B, C, N and O were made to travel only as interstitials. This sort missed its lab check, of activation energies in metals. Differences between guests in one metal were off by 0.41 eV, or 148% of their measured size. Differences between metals' self-diffusion were off by 0.50 eV, or 54% of their measured size. Most guests' measurements are of the triple product, which includes segregation, and were compared with the route's top over the guest in the perfect crystal. The median of three of our higher-energy boundaries stood for a polycrystal. Each was taken in its easiest direction, though a real polycrystal needs the harder ones too."], "members": [{"member": "Cu (fcc)", "note": "For Ar as an interstitial, or on a site beside an interstitial Cu atom, at the boundary: its highest hop along [001] moves 4 atoms at once, by 7.8 Å in all, in a cell only 9.1 Å wide, so its barrier may depend on that width.", "r²SCAN": 0.5, "PBEsol": 0.32, "RPBE": 0.58}, {"member": "Mo (bcc)", "r²SCAN": -1.57, "PBEsol": -1.76, "RPBE": -1.28}, {"member": "Rh (fcc)", "r²SCAN": -0.65, "PBEsol": -0.9, "RPBE": -0.52}, {"member": "Ta (bcc)", "r²SCAN": -0.55, "PBEsol": -0.73, "RPBE": -0.63}, {"member": "Ir (fcc)", "note": "For Ar as an interstitial, or on a site beside an interstitial Ir atom, at the boundary: in this narrow cell it can travel through its periodic image, by a closed row of displaced atoms or by leaving a part of itself behind, which is no lone defect's route. Such forms, and the hops whose proposed paths do so, were set aside. ", "r²SCAN": -0.39, "PBEsol": -0.43, "RPBE": -0.41}], "agreement": {"margin": 0.05, "all methods": {"on_each_member's_sign": {"agree": 5, "disagree": 0}, "on_each_pair's_order": {"agree": 9, "disagree": 1}}, "PBEsol against r²SCAN": {"on_each_member's_sign": {"agree": 5, "disagree": 0}, "on_each_pair's_order": {"agree": 10, "disagree": 0}, "mean_difference": -0.168, "mean_absolute_difference_as_percent_of_the_mean_size": 23.0, "mean_absolute_difference_in_changes_between_members_as_percent_of_their_mean_size": 9.8}, "RPBE against r²SCAN": {"on_each_member's_sign": {"agree": 5, "disagree": 0}, "on_each_pair's_order": {"agree": 9, "disagree": 1}, "mean_difference": 0.08, "mean_absolute_difference_as_percent_of_the_mean_size": 16.4, "mean_absolute_difference_in_changes_between_members_as_percent_of_their_mean_size": 20.2}}}, {"quantity": "activation energy of that mover's dilute flux in the easiest direction less the perfect crystal's, in eV (with the segregation energy counted)", "methods_and_checks": ["r²SCAN forms and saddles in the DFT code, from a learned potential's search, with the other methods as single points on those structures, scaled to their own lattices. They're at 0 K, with one defect in a small periodic cell. Each activation energy counts from the lowest state in its own cell, so a boundary that binds the mover can have a higher one than the crystal and still carry more. H, B, C, N and O were made to travel only as interstitials. This sort missed its lab check, of activation energies in metals. Differences between guests in one metal were off by 0.41 eV, or 148% of their measured size. Differences between metals' self-diffusion were off by 0.50 eV, or 54% of their measured size. Most guests' measurements are of the triple product, which includes segregation, and were compared with the route's top over the guest in the perfect crystal. The median of three of our higher-energy boundaries stood for a polycrystal. Each was taken in its easiest direction, though a real polycrystal needs the harder ones too."], "members": [{"member": "Cu (fcc)", "note": "For Ar as an interstitial, or on a site beside an interstitial Cu atom, at the boundary: its highest hop along [001] moves 4 atoms at once, by 7.8 Å in all, in a cell only 9.1 Å wide, so its barrier may depend on that width.", "r²SCAN": -1.92, "PBEsol": -1.88, "RPBE": -1.67}, {"member": "Mo (bcc)", "r²SCAN": -3.4, "PBEsol": -3.26, "RPBE": -2.87}, {"member": "Rh (fcc)", "r²SCAN": -2.75, "PBEsol": -2.9, "RPBE": -2.6}, {"member": "Ta (bcc)", "r²SCAN": -2.21, "PBEsol": -2.32, "RPBE": -2.24}, {"member": "Ir (fcc)", "note": "For Ar as an interstitial, or on a site beside an interstitial Ir atom, at the boundary: in this narrow cell it can travel through its periodic image, by a closed row of displaced atoms or by leaving a part of itself behind, which is no lone defect's route. Such forms, and the hops whose proposed paths do so, were set aside. ", "r²SCAN": -3.27, "PBEsol": -3.24, "RPBE": -3.13}], "agreement": {"margin": 0.05, "all methods": {"on_each_member's_sign": {"agree": 5, "disagree": 0}, "on_each_pair's_order": {"agree": 9, "disagree": 1}}, "PBEsol against r²SCAN": {"on_each_member's_sign": {"agree": 5, "disagree": 0}, "on_each_pair's_order": {"agree": 9, "disagree": 0, "too_close_to_tell": 1}, "mean_difference": -0.01, "mean_absolute_difference_as_percent_of_the_mean_size": 3.5, "mean_absolute_difference_in_changes_between_members_as_percent_of_their_mean_size": 18.2}, "RPBE against r²SCAN": {"on_each_member's_sign": {"agree": 5, "disagree": 0}, "on_each_pair's_order": {"agree": 9, "disagree": 1}, "mean_difference": 0.208, "mean_absolute_difference_as_percent_of_the_mean_size": 8.1, "mean_absolute_difference_in_changes_between_members_as_percent_of_their_mean_size": 30.6}}}]}